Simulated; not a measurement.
{"series": "F at the grain boundaries of W (bcc)", "what_changes": "the boundary", "about": "These values are gathered from the members' own records, and the series may have further members that aren't given here. A pair of members is compared in the methods that have both. The methods disagree on it if two put it in opposite orders, each by more than any stated margin, and it's otherwise too close to tell if one is within that margin. Signs are counted likewise. A percentage is null where the mean size is within the margin. Agreement between methods doesn't show that they're right.", "quantities": [{"quantity": "segregation energy, in eV: the guest's lowest form at the boundary less its lowest in the bulk, so negative where it's bound", "methods_and_checks": ["r²SCAN relaxations, from a learned potential's search, with the other methods as single points on those structures, scaled to their own lattices. They're at 0 K, with one guest in a small periodic cell. In our tests on 14 cases in metals, twice the area moved the lowest segregation energy by 0.04 eV on average (6% of the mean size, and at most 0.20 eV), and the change in the work of separation by 0.05 eV on average (5% of the mean size, and at most 0.39 eV). Harder searches on other potentials found a form over 0.05 eV lower, in the bulk or at the boundary, in none of 40 random cases, and on the faces in 1 of 40. This sort missed its lab check, of segregation energies in metals. Differences between guests' enthalpies in one metal were off by 0.43 eV, or 139% of their measured size. The median of three of our higher-energy boundaries stood for a polycrystal. Ours is the lowest site's energy at 0 K, while a measurement is made hot, and averages over many sites."], "members": [{"member": "Σ3 (112)[1-10] symmetric tilt boundary", "r²SCAN": -1.15, "PBEsol": -1.02, "RPBE": -1.04}, {"member": "Σ5 (310)[001] symmetric tilt boundary", "r²SCAN": -2.91, "PBEsol": -2.78, "RPBE": -2.57}, {"member": "Σ13 (510)[001] symmetric tilt boundary", "r²SCAN": -3.7, "PBEsol": -3.45, "RPBE": -3.36}, {"member": "Σ3 (111)[1-10] symmetric tilt boundary", "r²SCAN": -3.06, "PBEsol": -2.79, "RPBE": -2.6}, {"member": "Σ9 (114)[1-10] symmetric tilt boundary", "r²SCAN": -3.48, "PBEsol": -3.27, "RPBE": -3.13}, {"member": "Σ19 (116)[1-10] symmetric tilt boundary", "r²SCAN": -3.92, "PBEsol": -3.75, "RPBE": -3.61}, {"member": "Σ17 (530)[001] symmetric tilt boundary", "r²SCAN": -3.1, "PBEsol": -2.83, "RPBE": -2.79}, {"member": "Σ5 (210)[001] symmetric tilt boundary", "r²SCAN": -3.45, "PBEsol": -3.16, "RPBE": -3.11}], "agreement": {"margin": 0.05, "all methods": {"on_each_member's_sign": {"agree": 8, "disagree": 0}, "on_each_pair's_order": {"agree": 24, "disagree": 0, "too_close_to_tell": 4}}, "PBEsol against r²SCAN": {"on_each_member's_sign": {"agree": 8, "disagree": 0}, "on_each_pair's_order": {"agree": 24, "disagree": 0, "too_close_to_tell": 4}, "mean_difference": 0.215, "mean_absolute_difference_as_percent_of_the_mean_size": 6.9, "mean_absolute_difference_in_changes_between_members_as_percent_of_their_mean_size": 8.7}, "RPBE against r²SCAN": {"on_each_member's_sign": {"agree": 8, "disagree": 0}, "on_each_pair's_order": {"agree": 25, "disagree": 0, "too_close_to_tell": 3}, "mean_difference": 0.32, "mean_absolute_difference_as_percent_of_the_mean_size": 10.3, "mean_absolute_difference_in_changes_between_members_as_percent_of_their_mean_size": 11.0}}}, {"quantity": "change in the ideal work of separation, in eV for each guest, when the boundary is parted into two free faces, with the guest in its lowest form on or just under either face", "methods_and_checks": ["r²SCAN relaxations, from a learned potential's search, with the other methods as single points on those structures, scaled to their own lattices. They're at 0 K, with one guest in a small periodic cell. In our tests on 14 cases in metals, twice the area moved the lowest segregation energy by 0.04 eV on average (6% of the mean size, and at most 0.20 eV), and the change in the work of separation by 0.05 eV on average (5% of the mean size, and at most 0.39 eV). Harder searches on other potentials found a form over 0.05 eV lower, in the bulk or at the boundary, in none of 40 random cases, and on the faces in 1 of 40. This sort passed its lab check, of the sign of a guest's effect on cohesion in metals. Most of those measurements are loose, and the size of the change is unchecked."], "members": [{"member": "Σ3 (112)[1-10] symmetric tilt boundary", "r²SCAN": -6.03, "PBEsol": -5.91, "RPBE": -5.85}, {"member": "Σ5 (310)[001] symmetric tilt boundary", "r²SCAN": -4.26, "PBEsol": -4.15, "RPBE": -4.47}, {"member": "Σ13 (510)[001] symmetric tilt boundary", "r²SCAN": -3.54, "PBEsol": -3.46, "RPBE": -3.69}, {"member": "Σ3 (111)[1-10] symmetric tilt boundary", "r²SCAN": -3.76, "PBEsol": -3.83, "RPBE": -4.12}, {"member": "Σ9 (114)[1-10] symmetric tilt boundary", "r²SCAN": -3.82, "PBEsol": -3.74, "RPBE": -4.03}, {"member": "Σ19 (116)[1-10] symmetric tilt boundary", "note": "In r²SCAN, on the faces, the cell without the guest is magnetic, which may be an artefact.", "r²SCAN": -3.33, "PBEsol": -3.29, "RPBE": -3.55}, {"member": "Σ17 (530)[001] symmetric tilt boundary", "note": "A form on the faces that relaxed about 0.1 eV lower isn't counted, since in it the guest and another defect lie apart.", "r²SCAN": -4.0, "PBEsol": -4.02, "RPBE": -4.17}, {"member": "Σ5 (210)[001] symmetric tilt boundary", "r²SCAN": -3.86, "PBEsol": -3.88, "RPBE": -4.05}], "agreement": {"margin": 0.05, "all methods": {"on_each_member's_sign": {"agree": 8, "disagree": 0}, "on_each_pair's_order": {"agree": 24, "disagree": 2, "too_close_to_tell": 2}}, "PBEsol against r²SCAN": {"on_each_member's_sign": {"agree": 8, "disagree": 0}, "on_each_pair's_order": {"agree": 25, "disagree": 1, "too_close_to_tell": 2}, "mean_difference": 0.04, "mean_absolute_difference_as_percent_of_the_mean_size": 1.7, "mean_absolute_difference_in_changes_between_members_as_percent_of_their_mean_size": 10.0}, "RPBE against r²SCAN": {"on_each_member's_sign": {"agree": 8, "disagree": 0}, "on_each_pair's_order": {"agree": 24, "disagree": 2, "too_close_to_tell": 2}, "mean_difference": -0.166, "mean_absolute_difference_as_percent_of_the_mean_size": 5.2, "mean_absolute_difference_in_changes_between_members_as_percent_of_their_mean_size": 18.4}}}]}